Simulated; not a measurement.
{"formula": "CaLa4Cu6S10", "space_group": "P-1", "property": "elastic stiffness", "method": {"name": "r²SCAN, from the stresses under strains of about 1% with the atoms relaxed, at 0 K", "program": "dft", "known_error": "In our tests of r²SCAN on semiconductors and insulators without moments, the bulk modulus was typically 6% from the measured one (167 crystals), and the shear modulus 4%, mostly too high (57)."}, "notes": ["The constants are the independent ones, in Voigt's notation, with x along a and y in the plane of a and b.", "The first three moduli are a polycrystal's, as Hill's means of Reuss's and Voigt's bounds, and they give the sound speeds and the Debye temperature. The hydrostatic bulk modulus is a single crystal's, in the limit of zero pressure. The minimum conductivity is Cahill's estimate of what vibrations alone would carry in the same solid fully disordered, at high temperature, and isn't the crystal's.", "An elastically stable crystal can still have unstable vibrations.", "The remaining notes are on the crystal's structure and ground state.", "r²SCAN puts Cu's and Ag's filled d levels too high, so such a compound's gap is typically 0.6 to 1.1 eV too narrow, and can close."], "values": {"bulk_modulus_GPa": 76.4, "shear_modulus_GPa": 39.1, "young_modulus_GPa": 100, "poisson_ratio": 0.28, "elastically_stable": true, "elastic_constants_GPa": {"C11": 105, "C12": 52.5, "C13": 52.7, "C22": 150, "C23": 52.8, "C33": 125, "C44": 42.8, "C55": 36.6, "C66": 47.1, "C14": -3.0, "C15": 0.8, "C16": 1.6, "C24": -3.3, "C25": 6.3, "C26": 0.5, "C34": -2.4, "C35": -4.0, "C36": -6.4, "C45": -3.0, "C46": 4.9, "C56": -2.4}, "density_g_per_cm3": 5.16, "hydrostatic_bulk_modulus_GPa": 75.5, "bulk_modulus_bounds_GPa": [75.5, 77.2], "shear_modulus_bounds_GPa": [38.1, 40.0], "universal_anisotropy_index": 0.27, "bulk_over_shear_modulus": 1.95, "young_moduli_along_x_y_z_GPa": [75.2, 115, 90.3], "linear_compressibilities_along_x_y_z_per_TPa": [5.83, 3.16, 4.25], "longitudinal_sound_speed_km_per_s": 4.99, "transverse_sound_speed_km_per_s": 2.75, "mean_sound_speed_km_per_s": 3.07, "debye_temperature_K": 337, "minimum_lattice_thermal_conductivity_W_per_m_K": 0.8}, "structure": {"cell": {"a": 6.647, "b": 7.354, "c": 8.931, "alpha": 95.66, "beta": 105.8, "gamma": 90.33}, "sites": [["Ca", "1a", 0, 0, 0], ["La", "2i", 0.2265, 0.4273, 0.3314], ["La", "2i", 0.4354, 0.0902, 0.7446], ["Cu", "2i", 0.0607, 0.8335, 0.4505], ["Cu", "2i", 0.161, 0.3958, 0.9274], ["Cu", "2i", 0.2725, 0.6993, 0.8476], ["S", "2i", 0.0318, 0.9046, 0.7042], ["S", "2i", 0.1774, 0.407, 0.6723], ["S", "2i", 0.1942, 0.6781, 0.0864], ["S", "2i", 0.3786, 0.207, 0.0778], ["S", "2i", 0.4131, 0.7711, 0.4989]], "relaxed_in": "r²SCAN", "starting_structure": "a guess, made by putting other elements into another crystal's structure, and relaxing or resizing it with learned potentials"}, "ground_state": {"method": "r²SCAN", "program": "dft", "energy_above_hull_meV_per_atom": 4, "magnetic_order": "none"}, "run_times": {"this_property": ["r²SCAN relaxation in a fixed cell for the elastic constants, 13 runs (21 atoms, 48 k-points): from 24 s to 43 s (both of those: 4 steps) on 16 vCPUs (AMD EPYC), summing to 6.6 min."]}}